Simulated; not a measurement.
{"title": "Diffusion of Mo through TaC, as an interstitial", "series": ["Guests in TaC, between the sites", "Mo in conducting carbides, between the sites"], "method": "Plane-wave PAW DFT in our DFT code, in a neutral periodic cell of the ideal crystal, of fixed size, at 0 K, with no zero-point energy or spin–orbit coupling. The learned potential PET-OMat-S 1.0 proposed starting structures, and gives none of the values. r²SCAN relaxed them with quicker settings: a 2×2×2 k-mesh, a smearing of 0.2 eV, coarser grids, larger cores for a host's late metals, and plane waves that fade out around 390 eV. r²SCAN's energies are single points at those structures, on a 5×5×5 mesh (interpolated from a coarser one) with that cutoff at 450 eV and a search for lower electronic and magnetic states, and are extrapolated from a smearing of 0.1 eV to none. PBEsol, RPBE and optB86b-vdW gave single points on the coarse mesh, with spin only where r²SCAN has moments and with those structures stretched to each one's own lattice, and take r²SCAN's correction for the mesh. HSE06 did likewise at r²SCAN's lattice, for r²SCAN's lowest form and highest saddle alone, though a hybrid on so coarse a mesh is unreliable in a conductor. Tantalum has 13 valence electrons.", "search": "The potential found 8 forms and tried 37 paths between them. r²SCAN then made 13 relaxations, screened the saddles that could matter by single points, and made 3 climbing-image elastic bands, from bent starts. No saddle's vibrations were calculated. The search lets the guest push out a host atom that stays near, but adds no other defect to the ideal crystal. This is diffusion through the perfect lattice, while in a real film grain boundaries are often much faster.", "definitions": "The migration barrier is the highest saddle of the lowest path found on which the guest can travel without end, over the defect's lowest form. The highest saddle over the guest's own element is the solution energy plus the barrier. The guest comes from body-centred cubic Mo. The host's formation energy takes its carbon from diamond. A relaxation volume is by how much the defect would swell a free crystal, and directions are on the conventional cell's three axes.", "known_errors": "Interstitials' barriers in compounds haven't been checked against measurements. In tests, a final mesh 1.6 times as dense moved 9 barriers by 0.01 eV on average (0.4% of their size, and 0.03 eV at most), and 21 vacancies' formation energies by 0.03 eV on average (1.4% of their size, and 0.13 eV at most). Cells of twice the size moved 14 barriers by 0.09 eV on average (3.0% of their size, and 0.39 eV at most), and 12 vacancies' formation energies by 0.07 eV on average (2.3% of their size, and 0.29 eV at most). VASP in our DFT code's place moved 7 barriers by 0.01 eV on average (0.3% of their size, and 0.02 eV at most), and 4 vacancies' formation energies by 0.01 eV on average (0.3% of their size, and 0.02 eV at most). The search can miss a lower path or form. Of 53 routes that a test searched again, twice as hard and with other potentials, 4 ended with a saddle or a resting form over 0.1 eV lower, and 2 with one that much higher, by up to 23% of the barrier. ", "host": {"name": "TaC", "structure": "rock salt", "space_group": "Fm-3m (225)", "r²SCAN lattice constants, Å": [4.462, 4.462, 4.462], "r²SCAN bulk modulus, GPa": 336, "supercell": "128 sites, at least 12.62 Å from their images", "formation energy, eV per atom": {"r²SCAN": -0.74, "PBEsol": -0.68, "RPBE": -0.65, "optB86b-vdW": -0.7}, "r²SCAN mean Bader charges, e": {"Ta": 2.01, "C": -2.01}, "r²SCAN chemical potentials, in eV from the pure elements'": {"Ta-rich (where C vacancies cost nothing)": {"Ta": -0.85, "C": -0.63}, "C-rich": {"Ta": -1.48, "C": 0.0}}}, "values": {"migration barrier, eV": {"r²SCAN": 0.53, "PBEsol": 0.52, "RPBE": 0.52, "optB86b-vdW": 0.53, "HSE06": 0.58}, "solution energy, eV": {"r²SCAN": 10.8, "PBEsol": 10.85, "RPBE": 10.39, "optB86b-vdW": 10.63}, "highest saddle over the guest's own element, eV": {"r²SCAN": 11.33, "PBEsol": 11.37, "RPBE": 10.91, "optB86b-vdW": 11.16}, "directions": "That barrier is for travel in all three dimensions.", "agreement": "r²SCAN, PBEsol, RPBE and optB86b-vdW put the migration barrier from 0.52 to 0.53 eV, a spread of 2% of r²SCAN's value."}, "rates": {"about": "Each is log₁₀ of a rate in s⁻¹, as ν exp(−E/kT) with that functional's energy. ν is 4.3 THz, the frequency in a sine-shaped well of the limiting hop's r²SCAN height, length and mass. That leaves out the entropy and the number of equivalent hops, which can add two or more decades, and an error of 0.1 eV is 0.75 decades at 400 °C.", "one interstitial's passages over the highest saddle": {"100 °C": {"r²SCAN": 5.4, "PBEsol": 5.6, "RPBE": 5.6, "optB86b-vdW": 5.4}, "400 °C": {"r²SCAN": 8.6, "PBEsol": 8.7, "RPBE": 8.7, "optB86b-vdW": 8.6}, "800 °C": {"r²SCAN": 10.1, "PBEsol": 10.2, "RPBE": 10.2, "optB86b-vdW": 10.1}}}, "the lowest form, in r²SCAN": {"form": "The guest lies off the sites, 1.21 Å from the nearest. Empty or shared site: Ta (1.2 Å from the guest). An atom of Ta (2.2 Å from the guest) lies off the sites, 2.02 Å from an atom of C.", "guest's nearest atoms' distances, Å": {"C": [1.99, 1.99, 1.99], "Ta": [2.23, 2.55, 2.57, 2.57]}, "guest's Bader charge, e": 0.64, "guest's Bader volume, Å³": 11.7, "guest's moment, μB": 0.0, "relaxation volume, Å³": 26.6, "atoms around the guest (x y z from it, Å)": "C -0.65 0.67 -1.76; C -0.65 -1.76 0.67; C 1.76 0.67 0.67; Ta -1.27 1.29 1.29; Ta -0.78 -1.72 -1.72; Ta 1.73 -1.72 0.80; Ta 1.73 0.80 -1.72; C 1.54 -1.53 -1.53; C -3.13 0.74 0.74; C -0.73 3.15 0.74; C -0.73 0.74 3.15; Ta -2.89 0.70 -1.51; Ta -2.89 -1.51 0.70; Ta -0.68 2.90 -1.51; Ta -0.68 -1.51 2.91; Ta 1.53 2.91 0.70; Ta 1.53 0.70 2.91"}, "the highest saddle, in r²SCAN": {"on a hop in which": "the guest moves 1.17 Å", "guest's nearest atoms' distances, Å": {"C": [1.89, 2.09, 2.09, 2.16], "Ta": [2.31, 2.4, 2.4]}, "guest's Bader charge, e": 0.69, "guest's Bader volume, Å³": 11.0, "guest's moment, μB": 0.0, "relaxation volume, Å³": 26.7, "atoms around the guest (x y z from it, Å)": "C -1.28 0.98 0.98; C 1.27 -1.44 0.82; C 1.27 0.82 -1.44; C -0.97 -1.36 -1.37; Ta 1.69 1.12 1.11; Ta -1.26 -1.75 1.04; Ta -1.26 1.04 -1.75; Ta 1.38 -1.56 -1.56; Ta -1.01 0.83 3.09; Ta -1.01 3.09 0.83; C 1.26 0.85 3.14; C 1.26 3.14 0.85"}, "path": {"about": "Energies here are r²SCAN's with the quicker settings, over form A, which is the lowest with the final ones. These hops can be repeated without end, and each round advances the guest by 1.58 Å along [1 1 0] on average.", "forms": {"A": {"energy, eV": 0.0, "form": "The guest lies off the sites, 1.21 Å from the nearest. Empty or shared site: Ta (1.2 Å from the guest). An atom of Ta (2.2 Å from the guest) lies off the sites, 2.02 Å from an atom of C."}, "B": {"energy, eV": 0.41, "form": "The guest lies off the sites, 1.11 Å from the nearest. Empty or shared site: Ta (1.1 Å from the guest). An atom of Ta (2.2 Å from the guest) lies off the sites, 1.98 Å from an atom of C."}}, "hops": [{"from": "A", "to": "B", "in which": "the guest moves 0.76 Å and an atom of Ta moves 0.65 Å", "top, eV": 0.45}, {"from": "B", "to": "A", "in which": "the guest moves 0.76 Å and an atom of Ta moves 0.65 Å", "top, eV": 0.45}, {"from": "A", "to": "A", "in which": "the guest moves 1.17 Å", "top, eV": 0.5}]}, "run_times": ["r²SCAN relaxation of the perfect supercell, in our DFT code (128 atoms): 65 s on 16 vCPUs (AMD EPYC).", "r²SCAN single points at the full cutoff, on the fine mesh with a search for lower electronic states, and on the coarse mesh, in our DFT code, 3 runs (128 to 129 atoms): 529 to 832 s each on 16 vCPUs (AMD EPYC, Intel Xeon).", "single points in PBEsol, RPBE, optB86b-vdW, in our DFT code, 2 runs (128 to 129 atoms): 109 to 646 s each on 8 vCPUs (AMD EPYC).", "relaxations of a reference crystal or molecule in each functional, in our DFT code, 8 runs (1 to 8 atoms): 5 to 21 s each on 8 vCPUs (AMD EPYC).", "a search for forms and paths with the learned potential PET-OMat-S 1.0, which only proposes structures (129 atoms): 625 s on 8 vCPUs (Intel Xeon).", "a stretch of the search for the lowest path, which is many r²SCAN relaxations and elastic bands, in our DFT code (129 atoms): 2,042 s on 16 vCPUs (AMD EPYC).", "r²SCAN single points at the full cutoff, on the fine mesh with a search for lower electronic states, and on the coarse mesh, in our DFT code, 2 runs (129 atoms): 525 to 540 s each on 32 vCPUs (AMD EPYC).", "single points in HSE06, in our DFT code (129 atoms): 52 s on one H200."]}